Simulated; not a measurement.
{"what": "One Ar atom of 25 eV hits TiN(111), with a full layer of NH in the places of the next N, along the normal, as an ion from a plasma would", "aimed_at": "point 1 of an evenly scattered sequence", "series": "Other records change one of the energy, the projectile, the angle, the aim and the surface.", "method": "Born–Oppenheimer dynamics on r²SCAN forces from plane-wave PAW DFT in VASP, at a cutoff of 400 eV, with the PAW files Ti_sv_GW, N_GW_new, H_GW, O_GW_new and Ar_GW, the Γ point, Gaussian smearing of 0.2 eV and no dipole correction. Our script moved the atoms by velocity Verlet, with a varying time step. The slab was relaxed in r²SCAN, to forces of 0.04 eV/Å, and starts at rest, with no thermal or zero-point motion. The Ar arrives as a neutral atom with 25 eV far from the surface, and stands for an ion that has been neutralised on its way in. The atoms at the slab's back are on weak springs, with friction and a mass of at least 16 daltons, so that they take up the shock as a deep solid would. Atoms over 5.1 Å to the side of the first contact have a weaker friction, which takes up what would have spread sideways, unless the projectile has touched them or they're off their sites. Spin-polarised states are tried as atoms come loose, but only for H and for those with two or more unpaired electrons when free, and not always for fast ones, which can be taken out from 1 Å beyond a bond's length. If a trial's state is lower, and the atom or group that gains the moment is loose, that gets the difference back as motion, having been pulled back by too high a state. Otherwise the difference is lost. Whatever comes clear of the slab is taken out of the cell, and its energy is corrected for the rest of its way by calculating it and the slab apart. The run ends 60 fs after the last atom had 1 eV or was on its way out, or at a limit of time or steps. It goes on for up to 510 fs after the hardest collision while a halogen, or a projectile heavier than He, is driven in and most of the energy is potential, since it may then rebound. If a bond has changed, an atom other than H is over 2 Å from its place, or the slab has gained or lost an atom, it's then relaxed with its back held, which is a sudden quench.", "surface": "The slab was cut from the bulk crystal, with 7 atomic layers, of which 4 are Ti. The lowest 3 are held at the bulk's places. A held layer of O covers its back. The full, ordered layer is an idealised ending. For this impact it was repeated sideways, to 1.75 times the area. The cell is Ti₈₄N₈₄O₂₁H₂₁, over 162 Å², and 10.4 Å thick. Here only 63 atoms count as its back, and the rest are free.", "known_errors": "This is one trajectory, and no yield or mean. The first collision changes smoothly with the aim and the energy, but what leaves and what damage stays can change wholly with a shift of a few tenths of an Å, as a real surface's vibrations would bring. The surface is undamaged, where one under a plasma is soon disordered. The electrons stay in their ground state, so an ion's neutralisation energy and any heating of the electrons are left out. Along the part of its path that lies no more than 1 Å outside the slab, Lindhard and Scharff's formula puts the projectile's loss to them at 1.5 eV (6% of its energy), which is only a rough guide for so slow an atom. The usual cells' sizes and frictions were tested with the learned potential NEP89 and a ZBL repulsion, on 780 impacts of Ar at 25 to 75 eV on 13 surfaces, against cells of about 800 to 1,500 atoms, which for the amorphous ones were wider but no deeper. The projectile's fate was the same in 97%, and the energy that it kept differed by a mean 0.4% of the impact's. Where either cell lost an atom off its top, both lost as many in about 70%. The counts of broken bonds differed by 28% of their mean. This sort of impact hasn't been checked against measurements.", "depths": "Depths count down from the host's top, which is the highest atom of its own elements in the slab at rest, outside any loose molecule, and are negative above that. Bonds are judged by distance.", "first_atoms_near_the_line_of_flight_in_r²SCAN": [{"atom": "H", "depth_Å": -1.02, "off_the_line_by_Å": 1.44, "bonded_to": "1 N", "its_shortest_bond_Å": 1.02, "Bader_charge_e": 0.48}, {"atom": "H", "depth_Å": -1.02, "off_the_line_by_Å": 1.54, "bonded_to": "1 N", "its_shortest_bond_Å": 1.02, "Bader_charge_e": 0.48}, {"atom": "N", "depth_Å": 0.0, "off_the_line_by_Å": 1.44, "bonded_to": "3 Ti and 1 H", "its_shortest_bond_Å": 1.02, "Bader_charge_e": -1.55}, {"atom": "N", "depth_Å": 0.0, "off_the_line_by_Å": 1.54, "bonded_to": "3 Ti and 1 H", "its_shortest_bond_Å": 1.02, "Bader_charge_e": -1.55}], "outcome_in_r²SCAN": "The Ar is reflected, and keeps 3.77 eV (15.1% of its energy). Nothing else leaves within 237 fs. No bond is left broken or new.", "the_trajectory_in_r²SCAN": {"fs": 237, "steps": 163, "the_projectile's_greatest_depth_Å": -0.18, "its_closest_approaches_Å": {"H": 1.84, "N": 1.93, "Ti": 1.74}, "what_came_clear": [{"what": "Ar", "through": "the top", "clear_after_fs": 176, "kinetic_energy_far_away_eV": 3.77, "degrees_from_the_normal": 10, "turned_by_degrees": 170, "cost_of_the_rest_of_its_way_when_taken_out_eV": 0.02}], "greatest_kinetic_energy_of_one_of_the_slab's_atoms_eV": {"Ti": {"in_the_trajectory": 5.09, "from_a_head-on_collision_of_two_free_atoms": 24.8}, "N": {"in_the_trajectory": 2.27, "from_a_head-on_collision_of_two_free_atoms": 19.22}, "H": {"in_the_trajectory": 0.44, "from_a_head-on_collision_of_two_free_atoms": 2.4}}, "where_the_energy_is_at_the_end_eV": {"the_motion_of_all_that_left": 3.77, "the_motion_of_all_that_stayed": 6.75, "potential_energy": 9.1, "taken_up_by_friction": 5.28, "lost_by_the_total's_error": 0.09}, "some_steps": {"columns": ["fs", "the projectile's depth, Å", "its kinetic energy, eV", "its nearest atom, Å", "the slab's kinetic energy, eV", "the potential energy, eV"], "rows": [[1.2, -3.64, 25.03, "H 2.99", 0.0, -0.03], [7.1, -2.99, 24.99, "H 2.45", 0.0, 0.03], [13.0, -2.34, 24.36, "H 2.00", 0.02, 0.64], [19.0, -1.71, 21.74, "H 1.85", 0.47, 2.84], [26.6, -0.99, 14.65, "N 1.94", 2.29, 8.13], [36.8, -0.33, 3.32, "Ti 1.74", 4.86, 16.95], [65.3, -0.42, 0.97, "H 2.38", 5.58, 18.49], [107.3, -1.66, 2.87, "H 2.70", 6.95, 14.41], [123.8, -2.3, 3.38, "H 2.61", 10.13, 10.2], [138.8, -2.91, 3.7, "H 2.45", 11.65, 7.77], [168.3, -4.15, 3.79, "H 3.16", 9.78, 8.48], [208.8, null, null, null, 7.1, 9.86]]}}, "the_hardest_collision": {"about": "The step with the greatest force on the projectile, before anything had left. Its potential energy counts from the slab at rest and the projectile far away, and is a single point in each method on r²SCAN's structures. ", "fs": 36.8, "depth_Å": -0.33, "nearest_atom": "Ti", "distance_Å": 1.74, "r²SCAN_force_eV_per_Å": 25.9, "the_projectile's_kinetic_energy_eV": 3.32, "potential_energy_eV": {"r²SCAN": 16.96, "r²SCAN+rVV10": 16.71, "PBEsol": 15.71, "RPBE": 17.77}, "the_methods'_spread": "2.06 eV, which is 8% of the impact's energy"}, "starting_structure": {"about": "36 atoms at and beneath the first contact, relaxed in r²SCAN. All places are in Cartesian Å, with x and y from the aim, and z from the host's top. The line of flight crosses x = y = 0 at z = 3.01.", "cell": [[12.934, -4.481, 0.0], [10.347, 8.961, 0.0], [0.0, 0.0, 24.4]], "atoms": ["H -1.25 -0.73 1.02", "H 1.34 0.76 1.02", "H -1.25 2.25 1.02", "H 1.34 -2.23 1.02", "H -3.83 0.76 1.02", "H -1.25 -3.72 1.02", "H 1.34 3.75 1.02", "H 3.93 -0.73 1.02", "N -1.25 -0.73 0.00", "N 1.34 0.76 0.00", "N -1.25 2.25 0.00", "N 1.34 -2.23 0.00", "N -3.83 0.76 0.00", "N -1.25 -3.72 0.00", "N 1.34 3.75 0.00", "N 3.93 -0.73 0.00", "N -3.83 -2.23 0.00", "Ti -0.38 0.76 -1.07", "Ti -0.38 -2.23 -1.07", "Ti 2.20 -0.73 -1.07", "Ti -2.97 -0.73 -1.07", "Ti 2.20 2.25 -1.07", "Ti -2.97 2.25 -1.07", "Ti -0.38 3.75 -1.07", "Ti 2.20 -3.72 -1.07", "N 0.48 -0.73 -2.31", "N -2.11 0.76 -2.31", "N 0.48 2.25 -2.31", "N -2.11 -2.23 -2.31", "N 3.07 0.76 -2.31", "N 0.48 -3.72 -2.31", "N 3.07 -2.23 -2.31", "Ti -1.25 -0.73 -3.52", "Ti 1.34 0.76 -3.52", "Ti -1.25 2.25 -3.52", "Ti 1.34 -2.23 -3.52"]}, "run_times": ["r²SCAN relaxation in VASP (210 atoms): 7,423 s on 32 vCPUs (AMD EPYC).", "single points of a free atom or molecule in VASP, in several spin states (r²SCAN) (1 atoms): 32 s on 16 vCPUs (AMD EPYC).", "a leg of a r²SCAN trajectory in VASP, 6 runs (211 atoms): 6,387 to 13,162 s each on 32 vCPUs (AMD EPYC, Intel Xeon).", "single points in VASP (r²SCAN, r²SCAN+rVV10, PBEsol, RPBE), 2 runs (210 to 211 atoms): 1,490 to 3,298 s each on 32 vCPUs (AMD EPYC).", "single points of a free atom or molecule in VASP, in several spin states (r²SCAN, r²SCAN+rVV10, PBEsol, RPBE) (1 atoms): 54 s on 16 vCPUs (AMD EPYC).", "r²SCAN single point in VASP, with Bader's charges by critic2 (210 atoms): 1,642 s on 32 vCPUs (AMD EPYC)."]}